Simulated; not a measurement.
{"formula": "HfNi5Sb", "space_group": "P4/mmm", "property": "Bader charges", "method": {"name": "r²SCAN, with Bader's analysis of the density", "program": "our DFT code", "known_error": "In our tests on over 100 crystals, our DFT code's and VASP's mean charges of an element differed by 0.01 e in the median, and by about 0.3 e at most, in perchlorates, where our DFT code's match a calculation with all the electrons."}, "notes": ["Sites are numbered by element in the order of the structure's list, and are given only where an element's atoms differ by 0.05 e or more.", "A Bader charge is not an oxidation state: in a salt it's usually smaller, and in an alloy it also counts how the atoms share the space.", "Our own script averages the atoms' charges, and gives any maximum of the density on a bond between two like atoms of a non-metal or metalloid to those atoms.", "Electrons between the atoms, as in an electride, count as an atom's unless the density has a maximum there.", "The values leave out spin–orbit coupling."], "structure": {"cell": {"a": 3.688, "c": 7.215}, "sites": [["Hf", "1a", 0, 0, 0], ["Ni", "1c", 0.5, 0.5, 0], ["Ni", "4i", 0, 0.5, 0.2556], ["Sb", "1d", 0.5, 0.5, 0.5]], "relaxed_in": "r²SCAN", "starting_structure": "a guess, made by putting other elements into a known structure and scaling its cell"}, "values": {"mean_charges_e": {"Hf": 1.6, "Ni": -0.35, "Sb": 0.14}, "charges_of_unlike_sites_e": {"Ni1": -0.49, "Ni2": -0.31}, "mean_basin_volumes_Å3": {"Hf": 12.0, "Ni": 13.1, "Sb": 20.7}}, "ground_state": {"method": "r²SCAN", "program": "our DFT code", "energy_above_hull_meV_per_atom": 112, "magnetic_order": "none"}, "run_times": {"this_property": ["Our DFT code, r²SCAN single point with Bader charges (7 atoms, 968 k-points): 23 s on 4 vCPUs (AMD EPYC)."]}}